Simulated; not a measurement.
{"property": "local vibrational modes of a defect", "host": "zircon, ZrSiO₄", "formula": "ZrSiO4", "defect": "Y on a site of Zr paired with an interstitial H", "symbol": "Y_Zr–H_i", "charge": "0", "space_group_of_the_host": "I4_1/amd", "series": ["Local modes of an interstitial H paired with another defect, in zircon, ZrSiO₄", "Local modes of Y_Zr–H_i in zircon, ZrSiO₄, by charge", "Local modes of Y_Zr–H_i(0) across hosts"], "method": "Every value is calculated by DFT, and not measured, in the plane-wave PAW program VASP 6.6.1, and is in the meta-GGA r²SCAN unless it's under another method's name. The cell has 96 sites, on the lattice of r²SCAN in our DFT code, with one mean-value k-point, a cutoff of 500 eV and the PAW files H_GW, O_GW_new, Si, Y_sv and Zr_sv_GW. Each run began with a rough one in PBEsol. The form and spin that it starts from were the lowest at this charge in HSE06, in a search of many sites, shapes and spins in our DFT code, on an earlier build, in which this charge is stable for some Fermi levels. That leaves out states whose carrier spreads into the host's bands. Such a search misses a lower form in about 4% of cases. r²SCAN relaxed that start, and moved the light atom (H#1) by ±0.02 Å along three axes. The other force constants began as the perfect supercell's in r²SCAN, with guessed springs for new bonds. Those that a local mode needs were then calculated, by further moves along it, until at least 95% of it lay along calculated moves. That analysis is by our own code. To compare methods, the screened hybrid HSE06 and the GGAs PBEsol and RPBE were each set to relax the defect in that cell, and to move it there along the highest of those modes, up to three (only the highest of a degenerate set), allowing for a small change in their shape. All keep that one lattice. Each method's own would change its values. A stretch's anharmonic levels solve Schrödinger's equation on r²SCAN's curve along that mode alone. That leaves out its coupling to bends, rotation and the neighbours' own motion, which matters most for H between two atoms or in a strong hydrogen bond. There is no dispersion term, spin–orbit coupling, temperature or zero-point expansion of the lattice.", "lab_check": "For modes of H, r²SCAN passed a check against 43 measured lines, mostly stretches, in Si, Ge, III–V and II–VI compounds and oxides. Taking the anharmonic fundamental where one is given, it was 3.3% off on average and 12% at worst, and its changes between defects in one host were 15% off, with the right sign in all 61 that were over 3%. Ten of those stretches have only a harmonic value, which was 5% too high on average. With the same anharmonic shifts, HSE06 was about 4% off (mostly too high), PBEsol 6% (mostly too low) and RPBE 3%. Over both H and heavier atoms, 45 isotope shifts were 4.6% off. Most of the measured lines were read in abstracts, reviews and tables, and no mode in a gap of the host's bands was among them.", "known_error": "In 95 defects in oxides, nitrides and other crystals with wide gaps, a cell of about twice this size changed local modes by 0.5% on average and 2.6% at most, but for one that relaxed otherwise. A 2×2×2 k-mesh changed those of about 120 defects by 0.2% on average and 3% at most. Harder PAW files at 950 eV changed 115 defects' modes by 0.5% on average and 7% at most. Moving every atom changed three defects' by at most 0.2%. A mode near a band's edge can count as local in one cell and not in another, and one can be missed if it's weakly localised, above all in a gap, or if it lies mostly on a displaced neighbour. Under 1,000 cm⁻¹ HSE06's values, which come from its forces, are now and then rough. ", "definitions": "A local mode here lies outside the perfect crystal's phonon bands (over 1% above their top, or in a gap and 2.5% clear of them), and has at least 30% of its kinetic energy on the light atoms and their neighbours. The defect's other atoms may have modes of their own, which are given apart, and only where they were calculated and lie over 2% above the bands. The point group is that of the atoms within about 3 Å of the defect, to 0.05 Å. Modes that it makes degenerate are given as one, at their mean, since the cell's shape and its k-points can split them, and can lower the point group too. Wavenumbers are harmonic unless they're called anharmonic, and are for each element's commonest isotope. Whether a mode shows in infrared absorption or Raman scattering isn't calculated. A light atom's force constants and own wavenumbers are with every other atom held, along its three principal axes, and aren't lines of a spectrum. Its quartiles are those of the wavenumbers among which its kinetic energy along that axis is shared once all atoms move. Inside the host's bands these are rough, since they rest mostly on the perfect crystal's force constants, and are no sharp lines. A small v is a vacancy.", "notes": ["In the search r²SCAN preferred a somewhat different structure, so in r²SCAN this one may be metastable."], "structure_in_r²SCAN": {"shape": "One Y lies on an 8-fold site of Zr, with 8 O at 2.20 to 2.52 Å. One H lies between the sites, with 1 O at 0.99 Å. Those two atoms are 2.93 Å apart.", "point_group": "C1", "atoms_Å": {"H#1": "0.000 0.000 0.000", "O#2": "0.984 -0.116 0.077", "Y#3": "1.313 -1.373 2.234", "O#4": "-1.837 -0.132 -0.367", "Si#5": "1.301 -1.470 -0.898"}, "largest_force_left_eV/Å": 0.009}, "electrons_in_r²SCAN": {"net_spin_μB": 0, "least_gap_within_one_spin_at_the_k_point_eV": 5.16, "energies_of_other_net_spins_above_it_unrelaxed_eV": {"2 μB": 5.24}}, "top_of_the_host's_phonon_bands_in_r²SCAN": "1104 cm⁻¹, from the force constants of a perfect cell of 180 sites. Those lack the long-range field of the longest longitudinal optical waves, which may lie higher, or in a gap. Without that field a gap among the optical bands can also close, and a mode in it then isn't listed.", "local_modes": [{"r²SCAN_wavenumber_cm⁻¹": 3224, "degeneracy": 1, "lies": "192% above the host's phonon bands", "motion": "It mainly stretches O#2–H#1.", "shares_of_its_kinetic_energy": {"H#1": 0.94, "O#2": 0.06}, "moves_for_a_longest_of_1": {"H#1": "-0.99 0.15 -0.05", "O#2": "0.06 -0.01 0.00"}, "changes_of_bonds_with_those_moves": {"H#1–O#2": 1.06}, "direction_of_H#1's_move": "87° from the c axis", "isotopes_in_r²SCAN": [{"change": "D in place of H at H#1", "wavenumber_cm⁻¹": 2348, "shift_cm⁻¹": -875.7, "ratio_of_H's_to_D's": 1.373}, {"change": "¹⁸O in place of ¹⁶O at O#2", "wavenumber_cm⁻¹": 3213, "shift_cm⁻¹": -10.5}], "anharmonic_in_r²SCAN": {"fundamental_cm⁻¹": "not given, as the stretch pulls on the neighbours too hard for one coordinate to describe it, which makes its harmonic value rough too", "change_in_O#2–H#1_in_Å_and_energy_in_eV": ["-0.267 2.845", "-0.134 0.467", "0.000 0.000", "0.134 0.227", "0.267 0.634", "0.401 0.993", "0.534 1.217", "0.668 1.295"]}, "by_method_cm⁻¹": {"r²SCAN": 3224, "HSE06": 3320, "PBEsol": 2876, "RPBE": 3061}, "methods'_range_as_%_of_their_mean": 14.2}, {"r²SCAN_wavenumber_cm⁻¹": 1250, "degeneracy": 1, "lies": "13% above the host's phonon bands", "motion": "H#1 moves across its bond to O#2: a bend, or wag.", "shares_of_its_kinetic_energy": {"H#1": 0.9, "O#2": 0.05, "Si#5": 0.02}, "moves_for_a_longest_of_1": {"H#1": "-0.09 -0.89 -0.44", "O#2": "0.02 0.04 0.03"}, "direction_of_H#1's_move": "64° from the c axis", "isotopes_in_r²SCAN": [{"change": "D in place of H at H#1", "no_value": "It then mixes with other modes, or no longer counts as local."}, {"change": "¹⁸O in place of ¹⁶O at O#2", "wavenumber_cm⁻¹": 1247, "shift_cm⁻¹": -3.3}], "by_method_cm⁻¹": {"r²SCAN": 1250, "HSE06": 1259, "PBEsol": 1227, "RPBE": 1240}, "methods'_range_as_%_of_their_mean": 2.6}, {"r²SCAN_wavenumber_cm⁻¹": 785, "degeneracy": 1, "lies": "in the gap between the host's phonon bands, from 676 to 869 cm⁻¹", "shares_of_its_kinetic_energy": {"O#2": 0.45, "H#1": 0.26, "Si#5": 0.2}, "moves_for_a_longest_of_1": {"H#1": "-0.08 -0.65 0.76", "O#2": "0.05 -0.24 -0.22", "Si#5": "0.00 0.14 0.09"}, "direction_of_H#1's_move": "41° from the c axis", "isotopes_in_r²SCAN": [{"change": "D in place of H at H#1", "no_value": "It then mixes with other modes, or no longer counts as local."}, {"change": "¹⁸O in place of ¹⁶O at O#2", "wavenumber_cm⁻¹": 770, "shift_cm⁻¹": -14.3}], "by_method_cm⁻¹": {"r²SCAN": 785, "HSE06": 789, "PBEsol": 791, "RPBE": 794}, "methods'_range_as_%_of_their_mean": 1.2}, {"r²SCAN_wavenumber_cm⁻¹": 761, "degeneracy": 1, "lies": "in the gap between the host's phonon bands, from 676 to 869 cm⁻¹", "motion": "H#1 moves across its bond to O#2: a bend, or wag.", "shares_of_its_kinetic_energy": {"H#1": 0.54, "O#2": 0.22, "Si#5": 0.11}, "moves_for_a_longest_of_1": {"H#1": "0.17 0.37 -0.91", "O#2": "0.05 -0.15 0.00", "Si#5": "-0.02 0.08 0.03"}, "direction_of_H#1's_move": "24° from the c axis", "isotopes_in_r²SCAN": [{"change": "D in place of H at H#1", "no_value": "It then mixes with other modes, or no longer counts as local."}]}], "light_atoms_in_r²SCAN": [{"atom": "H#1", "neighbours_Å": {"O#2": 0.994}, "nearest_N_O_or_F_that_it_faces": "O#4, at 1.88 Å from it and 2.86 Å from O#2, with an angle of 167° at the H", "principal_axes": [{"axis": "-0.99 0.15 -0.05", "force_constant_eV/Å²": 36.3, "own_wavenumber_cm⁻¹": 3128, "quartiles_cm⁻¹": [3220, 3220, 3220]}, {"axis": "0.11 0.89 0.43", "force_constant_eV/Å²": 5.43, "own_wavenumber_cm⁻¹": 1211, "quartiles_cm⁻¹": [1250, 1250, 1250]}, {"axis": "-0.11 -0.42 0.90", "force_constant_eV/Å²": 2.01, "own_wavenumber_cm⁻¹": 736, "quartiles_cm⁻¹": [760, 760, 780]}], "harmonic_zero_point_energy_saved_by_D_meV": 90}], "bonds_by_method_Å": {"H#1–O#2": {"r²SCAN": 0.994, "HSE06": 0.989, "PBEsol": 1.021, "RPBE": 1.004}, "H#1···O#4": {"r²SCAN": 1.878, "HSE06": 1.896, "PBEsol": 1.762, "RPBE": 1.808}}, "host_crystal": {"primitive_cell_Å": ["3.3114 3.3114 2.9940", "-3.3114 -3.3114 2.9940", "3.3114 -3.3114 -2.9940"], "supercell_matrices": {"96 sites": [[2, 0, 0], [0, 2, 0], [0, 0, 2]]}}, "run_times": ["r²SCAN relaxation, force constants and local modes, in VASP, in the small cell (97 atoms): 5,548 s on 16 vCPUs (AMD EPYC).", "HSE06 relaxation and displacements, in VASP, in the small cell (97 atoms): 4,091 s on 32 vCPUs (Intel Xeon).", "PBEsol relaxation and displacements, in VASP, in the small cell (97 atoms): 1,013 s on 16 vCPUs (AMD EPYC).", "RPBE relaxation and displacements, in VASP, in the small cell (97 atoms): 741 s on 16 vCPUs (Intel Xeon).", "r²SCAN single point at another spin, in VASP, in the small cell (97 atoms): 577 s on 16 vCPUs (Intel Xeon)."]}